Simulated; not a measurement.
{"series": "A film of polar (Pca2₁) ZrO₂ (001), 8 cation planes thick, at the polar bulk's lattice, between RhAl(110) electrodes, polarised upwards, with one O moved from the film's outermost layer into the electrode", "what_changes": "the defect's depth, from the bottom", "about": "These values are gathered from the members' own records, and the series may have further members that aren't given here. A pair of members is compared in the methods that have both. The methods disagree on it if two put it in opposite orders, each by more than any stated margin, and it's otherwise too close to tell if one is within that margin. Signs are counted likewise. A percentage is null where the mean size is within the margin. Agreement between methods doesn't show that they're right.", "quantities": [{"quantity": "the energy to make the defect, in eV", "methods_and_checks": ["Each is a shorted, periodic stack at 0 K, relaxed in r²SCAN+rVV10 in VASP from one domain, with interfaces that the learned potential PET-MAD proposed. The other methods are single points on that structure. The electrodes are strained onto the film, by amounts and in cells that can differ between members. An alloy is one ordered arrangement. A stack with an electrode of pure Fe, Co or Ni has collinear spin, and any other has no spin, even if it's magnetic. A defect can trade electrons with the electrodes, and a charged one is then a sheet of charge, which can cost more than a dilute one would. Against measurements of which electrode takes more oxygen from Hf₀.₅Zr₀.₅O₂, three of four pairs are in the right order, which just misses our mark. TiN rightly comes before RuO₂, Mo and Pt, but W wrongly comes after Pt, by 0.3 eV (9%). Faces of nearly the same energy can have very different barriers, and the search can miss a lower one. Between HfO₂, Hf₀.₅Zr₀.₅O₂ and ZrO₂ on one electrode, beyond the usual shift between those films, 30% of the barriers differed by over 0.25 eV (14% of their mean), and the worst by 2.5 eV, which can reverse the change on switching. So such a difference may come from the face that was found, and not from the film or electrode."], "members": [{"member": "at the bottom face", "note": "There is one in 80 Å², and the emptied site is -1.1 Å above the bottom cation plane and the atom is -3.1 Å above the bottom cation plane. It has doubts on a defect that left its place.", "r²SCAN+rVV10": 1.39, "PBEsol": 1.34, "LDA": 1.11, "RPBE": 1.85}, {"member": "at the top face", "note": "There is one in 80 Å², and the emptied site is 18.1 Å above the bottom cation plane and the atom is 21.2 Å above the bottom cation plane. It has doubts on a distorted electrode and large moves of the atoms near its defect.", "r²SCAN+rVV10": 2.81, "PBEsol": 2.56, "LDA": 2.37, "RPBE": 2.82}], "agreement": {"margin": 0.05, "all methods": {"on_each_member's_sign": {"agree": 2, "disagree": 0}, "on_each_pair's_order": {"agree": 1, "disagree": 0}}, "PBEsol against r²SCAN+rVV10": {"on_each_member's_sign": {"agree": 2, "disagree": 0}, "on_each_pair's_order": {"agree": 1, "disagree": 0}, "mean_difference": -0.15, "mean_absolute_difference_as_percent_of_the_mean_size": 7.1, "mean_absolute_difference_in_changes_between_members_as_percent_of_their_mean_size": 14.1}, "LDA against r²SCAN+rVV10": {"on_each_member's_sign": {"agree": 2, "disagree": 0}, "on_each_pair's_order": {"agree": 1, "disagree": 0}, "mean_difference": -0.36, "mean_absolute_difference_as_percent_of_the_mean_size": 17.1, "mean_absolute_difference_in_changes_between_members_as_percent_of_their_mean_size": 11.3}, "RPBE against r²SCAN+rVV10": {"on_each_member's_sign": {"agree": 2, "disagree": 0}, "on_each_pair's_order": {"agree": 1, "disagree": 0}, "mean_difference": 0.235, "mean_absolute_difference_as_percent_of_the_mean_size": 11.2, "mean_absolute_difference_in_changes_between_members_as_percent_of_their_mean_size": 31.7}}}]}